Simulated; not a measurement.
{"material": "F-43m InAs(111)A on P-3m1 Ag₂BaS₂(0001)", "family": "junctions of semiconductors and insulators", "design": {"substrate": "Ag2BaS2", "film": "InAs", "fit": 1}, "method": "One abrupt interface between two stoichiometric slabs in vacuum, at 0 K, with the film strained to the substrate. Indices are on the axes of each space group's standard setting. Each crystal was relaxed beforehand in r²SCAN+rVV10 in VASP. The learned potential PET-MAD ranked its faces and endings, and with D3 chose the arrangement, and but for magnetic metals and some other magnets set the film's thinning and inner displacements and each slab's far face, which DFT holds as they are. r²SCAN+rVV10 in our DFT code (PAW, 480 eV, dipole correction) relaxed up to 6 Å on each side of the interface, and the same atoms of each slab alone, for up to three pairs of endings. The values are those of the pair with the highest work of separation less the cost of its two cuts, which is the potential's less what the bare slabs gain in DFT. Band edges are those of the unstrained bulk crystals in HSE06, plus any spin–orbit shift from r²SCAN in VASP, lined up by the atoms' potentials in each slab's middle, and followed to the interface along any field there.", "check_against_measurements": {"summary": "The valence offsets were compared with published measurements on 103 pairs, whatever face was measured, and the conduction offsets on 40, many of them derived from measured gaps. They were 0.91 and 0.93 eV off (root mean square). Half of the valence offsets were within 0.38 eV, but 19 missed by over 1 eV, and the worst by 3.9 eV. Sorted afterwards, those with a face that is said to be made neutral by a partly filled plane, or with a warning of a field, did no better than predicting no change, and those with a gap of over 6 eV were about 1.2 eV off. The work and the dipole are unchecked. About a fifth of the library was added after this comparison: most of its magnets, ordered alloys and semimetals, every crystal of over 24 atoms, and those with Pr, Nd or a noble gas.", "properties": {"valence offset": {"bar": "missed, with a mean error in a change of 0.92 eV, against a bar of 0.35 and 1.76 for predicting no change", "least_change_taken_as_resolved": "0.95 eV"}, "conduction offset": {"bar": "missed, with a mean error in a change of 0.70 eV, against a bar of 0.35 and 1.42 for predicting no change", "least_change_taken_as_resolved": "0.95 eV"}}}, "known_limit": "Our DFT code often warns that a k-mesh, which is shifted off Γ, lacks the crystal's symmetry. For 107 bulk crystals with that warning, the HSE06 gaps were within 0.1 eV of VASP's. Its effect on the slabs is untested.", "warnings": ["Nothing tests how far the two crystals would react in time, or whether this interface could be grown. Other faces, endings or oxygen contents can give very different values."], "caution": "Some of these results are doubtful; see the notes after them.", "substrate": {"formula": "Ag2BaS2", "space_group": "P-3m1", "lattice_lengths_A": [4.353, 4.353, 7.203], "face": "(0001)", "cells_in_the_ending": 1, "outer_planes_before_relaxing": "Ag, S at 0.9 Å, Ba at 2.7 Å", "on_the_relaxed_bare_face": "each element's outermost atom lies at a depth of 0.0 Å for Ag, 0.5 Å for S and 2.4 Å for Ba", "hse06_gap_eV": 1.99, "r2scan_rvv10_gap_without_spin_orbit_coupling_eV": 1.36, "spin_orbit_coupling_included": true, "bare_ionisation_energy_eV": 5.6, "bare_electron_affinity_eV": 3.61}, "film": {"formula": "InAs", "space_group": "F-43m", "lattice_lengths_A": [6.088, 6.088, 6.088], "face": "(111)A", "cells_in_the_ending": 4, "outer_planes_before_relaxing": "In₃, As₄ at 0.9 Å", "on_the_relaxed_bare_face": "each element's outermost atom lies at a depth of 0.0 Å for In and 0.1 Å for As", "note": "The lattice lengths are the unstrained crystal's, and the bare levels the strained film's.", "hse06_gap_eV": 0.29, "r2scan_rvv10_gap_without_spin_orbit_coupling_eV": 0.12, "spin_orbit_coupling_included": true, "bare_ionisation_energy_eV": 4.53, "bare_electron_affinity_eV": 4.24}, "fit": "4 cells of InAs(111)A on 4 of Ag₂BaS₂(0001), with [01-1] along [11-20], in 65.6 Å² and 136 atoms; the film is strained by +1.1% and +1.1% in the plane and −0.7% along its normal", "values": {"valence_offset_eV": 0.9, "conduction_offset_eV": -0.79, "work_of_separation_J_per_m2": 0.88, "shortest_distance_across_A": 2.63, "interface_dipole_eV": -0.17, "alignment": "straddling (type I), with the lower conduction edge in InAs and the higher valence edge in InAs"}, "standard_errors": {}, "definitions": {"valence_offset_eV": "The film's valence edge less the substrate's.", "conduction_offset_eV": "The film's conduction edge less the substrate's.", "work_of_separation_J_per_m2": "The energy to part the interface into two relaxed slabs, with the film still strained.", "shortest_distance_across_A": "The shortest distance between an atom of the substrate and one of the film.", "interface_dipole_eV": "How far joining raises the film's levels against the substrate's, from where a common vacuum level puts them."}, "search": ["the learned potential PET-MAD, with D3's dispersion, relaxed 32 placings of 2 pairs of endings, and has a work of separation of 0.90 J/m² for this one", "Ag₂BaS₂ ends, before relaxing and in one cell of its face, in Ag, S at 0.9 Å, Ba at 2.7 Å", "InAs(111)A is made neutral by a partly filled outer plane, and ends, before relaxing and in 4 cells of its face, in In₃, As₄ at 0.9 Å"], "other_endings": ["in the same DFT with InAs ending in As, In₄ at 2.6 Å, which ranks 0.41 J/m² behind: valence offset +0.46 eV, conduction offset −1.23 eV, dipole +0.10 eV and work of separation 0.55 J/m², with a bare ionisation energy of 5.24 eV for InAs and As–Ag nearest across (its joined cell's furthest atom, of As, moved 2.62 Å; less sure, for next to no gap in the joined cell, a rearranged joined cell and a rearranged bare slab)"], "bonding": "shortest distance across 2.63 Å (As–Ag, the film's atom first); contacts within 1.17 times their covalent radii and 0.7 Å of both atoms' shortest: As–Ag 6.1 per nm² at 2.63–2.71 Å, In–S 1.5 per nm² at 2.89 Å, In–Ag 4.6 per nm² at 2.94–3.14 Å", "structure": {"cell_A": [[8.705, 0.0, 0.0], [-4.353, 7.539, 0.0], [0.0, 0.0, 64.8]], "symbols": "Ag S Ba S Ag Ag S Ba S Ag Ag S Ba S Ag Ag S Ba S Ag Ag S Ba S Ag Ag S Ba S Ag Ag S Ba S Ag Ag S Ba S Ag Ag S Ba S Ag Ag S Ba S Ag Ag S Ba S Ag Ag S Ba S Ag Ag S Ba S Ag Ag S Ba S Ag Ag S Ba S Ag Ag S Ba S Ag In As As As As In In In In As As As As In In In In As As As As In In In In As As As As In In In In As As As As In In In In As As As As In In In In As As As As In In In", "substrate_atoms": 80, "positions_from_the_learned_potential_A": [[2.18, 1.26, 6.55], [0.0, 2.51, 7.02], [0.0, 0.0, 8.95], [2.18, 1.26, 10.8], [0.0, 2.51, 11.68], [2.18, 1.26, 13.46], [0.0, 2.51, 14.33], [0.0, 0.0, 16.17], [2.18, 1.26, 18.02], [0.0, 2.51, 18.88], [2.18, 1.26, 20.66], [0.0, 2.51, 21.53], [0.0, 0.0, 23.37], [2.18, 1.26, 25.22], [0.0, 2.51, 26.09], [2.18, 1.26, 27.87], [-0.0, 2.52, 28.75], [4.35, 7.53, 30.56], [2.17, 1.25, 32.29], [0.04, 2.38, 33.28], [0.0, 5.02, 6.55], [-2.17, 6.28, 7.02], [-2.17, 3.77, 8.95], [0.0, 5.02, 10.8], [-2.18, 6.28, 11.68], [0.0, 5.03, 13.46], [-2.18, 6.28, 14.33], [6.53, 3.77, 16.17], [0.0, 5.03, 18.02], [-2.18, 6.28, 18.88], [0.0, 5.03, 20.66], [-2.18, 6.28, 21.53], [6.53, 3.77, 23.37], [0.0, 5.03, 25.22], [-2.18, 6.28, 26.09], [0.0, 5.03, 27.87], [-2.17, 6.27, 28.75], [-2.16, 3.77, 30.65], [0.01, 5.01, 32.55], [-2.31, 6.42, 33.29], [6.53, 1.26, 6.55], [4.35, 2.51, 7.02], [4.35, 0.0, 8.95], [6.53, 1.26, 10.8], [4.35, 2.51, 11.68], [6.53, 1.26, 13.46], [4.35, 2.51, 14.33], [4.35, 0.0, 16.17], [6.53, 1.26, 18.02], [4.35, 2.51, 18.88], [6.53, 1.26, 20.66], [4.35, 2.51, 21.53], [4.35, 0.0, 23.37], [6.53, 1.26, 25.22], [4.35, 2.51, 26.09], [6.53, 1.26, 27.87], [4.37, 2.51, 28.75], [0.02, 7.53, 30.59], [6.54, 1.25, 32.49], [4.21, 2.45, 33.24], [4.35, 5.02, 6.55], [2.18, 6.28, 7.02], [2.18, 3.77, 8.95], [4.36, 5.02, 10.8], [2.18, 6.28, 11.68], [4.35, 5.03, 13.46], [2.18, 6.28, 14.33], [2.18, 3.77, 16.17], [4.35, 5.03, 18.02], [2.18, 6.28, 18.88], [4.35, 5.03, 20.66], [2.18, 6.28, 21.53], [2.18, 3.77, 23.37], [4.35, 5.03, 25.22], [2.18, 6.28, 26.09], [4.35, 5.03, 27.87], [2.18, 6.28, 28.72], [2.19, 3.78, 30.58], [4.36, 5.02, 32.49], [2.16, 6.29, 33.26], [6.86, 1.31, 58.25], [0.21, 2.5, 56.76], [2.51, 6.48, 56.75], [-1.84, 6.33, 57.23], [4.81, 2.49, 56.76], [2.51, 1.16, 56.08], [4.82, 5.15, 56.09], [0.21, 5.15, 56.08], [6.86, 1.32, 55.41], [2.5, 1.32, 53.38], [4.68, 5.08, 53.38], [0.33, 5.08, 53.38], [6.86, 1.31, 52.92], [4.68, 0.05, 52.44], [-1.85, 3.82, 52.44], [2.5, 3.82, 52.44], [0.33, 0.05, 52.44], [4.68, 0.05, 49.81], [-1.85, 3.82, 49.81], [2.5, 3.82, 49.81], [0.33, 0.05, 49.81], [2.5, 6.34, 48.95], [0.33, 2.57, 48.95], [4.68, 2.57, 48.95], [-1.85, 6.34, 48.95], [2.5, 6.34, 46.31], [0.33, 2.57, 46.31], [4.68, 2.57, 46.31], [-1.85, 6.34, 46.31], [4.68, 5.08, 45.46], [2.5, 1.31, 45.46], [6.86, 1.31, 45.46], [0.33, 5.08, 45.46], [4.68, 5.08, 42.82], [2.5, 1.31, 42.82], [6.86, 1.31, 42.82], [0.33, 5.08, 42.82], [-1.85, 3.82, 41.97], [4.68, 0.05, 41.97], [0.33, 0.05, 41.97], [2.5, 3.82, 41.97], [-1.88, 3.82, 39.32], [4.66, 0.04, 39.34], [0.31, 0.06, 39.33], [2.48, 3.81, 39.34], [0.3, 2.57, 38.47], [2.49, 6.33, 38.55], [-1.87, 6.34, 38.47], [4.64, 2.55, 38.48], [0.8, 2.43, 35.84], [2.67, 6.35, 35.89], [-1.66, 6.71, 35.83], [4.61, 2.44, 35.83], [4.99, 5.02, 35.54], [0.3, 5.0, 35.44], [7.03, 1.48, 35.56]], "relaxed_positions_A": [[2.18, 1.26, 6.55], [0.0, 2.51, 7.02], [0.0, 0.0, 8.95], [2.18, 1.26, 10.8], [0.0, 2.51, 11.68], [2.18, 1.26, 13.46], [0.0, 2.51, 14.33], [0.0, 0.0, 16.17], [2.18, 1.26, 18.02], [0.0, 2.51, 18.88], [2.18, 1.26, 20.66], [0.0, 2.51, 21.53], [0.0, 0.0, 23.37], [2.18, 1.26, 25.22], [0.0, 2.51, 26.09], [2.18, 1.26, 27.87], [-0.0, 2.51, 28.74], [4.34, 7.51, 30.55], [2.15, 1.23, 32.27], [0.06, 2.37, 33.24], [0.0, 5.02, 6.55], [-2.17, 6.28, 7.02], [-2.17, 3.77, 8.95], [0.0, 5.02, 10.8], [-2.18, 6.28, 11.68], [0.0, 5.03, 13.46], [-2.18, 6.28, 14.33], [6.53, 3.77, 16.17], [0.0, 5.03, 18.02], [-2.18, 6.28, 18.88], [0.0, 5.03, 20.66], [-2.18, 6.28, 21.53], [6.53, 3.77, 23.37], [0.0, 5.03, 25.22], [-2.18, 6.28, 26.09], [0.0, 5.03, 27.87], [-2.17, 6.26, 28.74], [-2.17, 3.75, 30.63], [0.0, 5.0, 32.55], [-2.26, 6.39, 33.24], [6.53, 1.26, 6.55], [4.35, 2.51, 7.02], [4.35, 0.0, 8.95], [6.53, 1.26, 10.8], [4.35, 2.51, 11.68], [6.53, 1.26, 13.46], [4.35, 2.51, 14.33], [4.35, 0.0, 16.17], [6.53, 1.26, 18.02], [4.35, 2.51, 18.88], [6.53, 1.26, 20.66], [4.35, 2.51, 21.53], [4.35, 0.0, 23.37], [6.53, 1.26, 25.22], [4.35, 2.51, 26.09], [6.53, 1.26, 27.87], [4.37, 2.51, 28.75], [0.02, 7.52, 30.58], [6.53, 1.24, 32.51], [4.16, 2.38, 33.22], [4.35, 5.02, 6.55], [2.18, 6.28, 7.02], [2.18, 3.77, 8.95], [4.36, 5.02, 10.8], [2.18, 6.28, 11.68], [4.35, 5.03, 13.46], [2.18, 6.28, 14.33], [2.18, 3.77, 16.17], [4.35, 5.03, 18.02], [2.18, 6.28, 18.88], [4.35, 5.03, 20.66], [2.18, 6.28, 21.53], [2.18, 3.77, 23.37], [4.35, 5.03, 25.22], [2.18, 6.28, 26.09], [4.35, 5.03, 27.87], [2.17, 6.27, 28.71], [2.18, 3.77, 30.58], [4.37, 5.0, 32.52], [2.17, 6.26, 33.22], [6.83, 1.33, 58.25], [0.18, 2.52, 56.76], [2.48, 6.5, 56.75], [-1.87, 6.35, 57.23], [4.77, 2.51, 56.76], [2.48, 1.18, 56.08], [4.79, 5.17, 56.09], [0.17, 5.17, 56.08], [6.83, 1.34, 55.41], [2.47, 1.34, 53.38], [4.64, 5.1, 53.38], [0.3, 5.1, 53.38], [6.82, 1.33, 52.92], [4.65, 0.07, 52.44], [-1.88, 3.84, 52.44], [2.47, 3.84, 52.44], [0.29, 0.07, 52.44], [4.65, 0.07, 49.8], [-1.88, 3.84, 49.8], [2.47, 3.84, 49.8], [0.29, 0.07, 49.8], [2.47, 6.36, 48.95], [0.29, 2.59, 48.95], [4.65, 2.59, 48.95], [-1.88, 6.36, 48.95], [2.47, 6.36, 46.31], [0.29, 2.59, 46.31], [4.65, 2.59, 46.31], [-1.88, 6.36, 46.31], [4.65, 5.1, 45.46], [2.47, 1.33, 45.46], [6.82, 1.33, 45.46], [0.29, 5.1, 45.46], [4.65, 5.1, 42.82], [2.47, 1.33, 42.82], [6.82, 1.33, 42.82], [0.29, 5.1, 42.82], [-1.88, 3.84, 41.97], [4.65, 0.07, 41.97], [0.29, 0.07, 41.97], [2.47, 3.84, 41.97], [-1.89, 3.81, 39.32], [4.63, 0.05, 39.33], [0.3, 0.06, 39.33], [2.46, 3.82, 39.33], [0.28, 2.57, 38.43], [2.47, 6.34, 38.54], [-1.89, 6.33, 38.45], [4.62, 2.56, 38.46], [0.85, 2.48, 35.81], [2.66, 6.43, 35.88], [-1.65, 6.77, 35.83], [4.65, 2.56, 35.81], [4.98, 5.13, 35.48], [0.3, 5.04, 35.42], [7.05, 1.55, 35.48]], "largest_force_eV_per_A": 0.026}, "notes_on_the_results": {"warnings": ["InAs's bare levels, and so the dipole, are those of its partly filled plane, and may be far from a real surface's. So may the line-up, where the crystals hardly bond.", "r²SCAN all but closes InAs's gap, so its edges are less sure."]}, "run_times": ["structure search with the learned potential PET-MAD and D3 (136 atoms): 286 s on 16 vCPUs (AMD EPYC).", "r²SCAN+rVV10 potentials and edges of a bulk crystal in our DFT code, 2 runs (2 to 5 atoms): 4 to 6 s each on 16 vCPUs (AMD EPYC).", "HSE06 band edges of a bulk crystal in our DFT code, 2 runs (2 to 5 atoms): 6 to 7 s each on 16 vCPUs (AMD EPYC).", "r²SCAN+rVV10 relaxation of a slab in our DFT code, 5 runs (56 to 136 atoms): 24 to 386 s each on 16 vCPUs (AMD EPYC, Intel Xeon).", "r²SCAN+rVV10 single point of a slab in our DFT code, 5 runs (56 to 136 atoms): 48 to 575 s each on 16 vCPUs (AMD EPYC, Intel Xeon)."]}